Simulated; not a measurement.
{"material": "C2/c SrAl₄O₇(100) on P-31m SrSb₂O₆(11-20)", "family": "junctions of semiconductors and insulators", "design": {"substrate": "SrSb2O6", "film": "SrAl4O7", "fit": 1}, "method": "One abrupt interface between two stoichiometric slabs in vacuum, at 0 K, with the film strained to the substrate. Indices are on the axes of each space group's standard setting. Each crystal was relaxed beforehand in r²SCAN+rVV10 in VASP. The learned potential PET-MAD ranked its faces and endings, and with D3 chose the arrangement, and but for magnetic metals and some other magnets set the film's thinning and inner displacements and each slab's far face, which DFT holds as they are. r²SCAN+rVV10 in our DFT code (PAW, 480 eV, dipole correction) relaxed up to 6 Å on each side of the interface, and the same atoms of each slab alone, for up to three pairs of endings. The values are those of the pair with the highest work of separation less the cost of its two cuts, which is the potential's less what the bare slabs gain in DFT. Band edges are those of the unstrained bulk crystals in HSE06, plus any spin–orbit shift from r²SCAN in VASP, lined up by the atoms' potentials in each slab's middle, and followed to the interface along any field there.", "check_against_measurements": {"summary": "The valence offsets were compared with published measurements on 103 pairs, whatever face was measured, and the conduction offsets on 40, many of them derived from measured gaps. They were 0.91 and 0.93 eV off (root mean square). Half of the valence offsets were within 0.38 eV, but 19 missed by over 1 eV, and the worst by 3.9 eV. Sorted afterwards, those with a face that is said to be made neutral by a partly filled plane, or with a warning of a field, did no better than predicting no change, and those with a gap of over 6 eV were about 1.2 eV off. The work and the dipole are unchecked. About a fifth of the library was added after this comparison: most of its magnets, ordered alloys and semimetals, every crystal of over 24 atoms, and those with Pr, Nd or a noble gas.", "properties": {"valence offset": {"bar": "missed, with a mean error in a change of 0.92 eV, against a bar of 0.35 and 1.76 for predicting no change", "least_change_taken_as_resolved": "0.95 eV"}, "conduction offset": {"bar": "missed, with a mean error in a change of 0.70 eV, against a bar of 0.35 and 1.42 for predicting no change", "least_change_taken_as_resolved": "0.95 eV"}}}, "warnings": ["Nothing tests how far the two crystals would react in time, or whether this interface could be grown. Other faces, endings or oxygen contents can give very different values."], "caution": "Some of these results are doubtful; see the notes after them.", "substrate": {"formula": "SrSb2O6", "space_group": "P-31m", "lattice_lengths_A": [5.286, 5.286, 5.347], "face": "(11-20)", "cells_in_the_ending": 1, "outer_planes_before_relaxing": "O₂, O at 0.3 Å, SrSb₂ at 1.0 Å, O at 1.6 Å", "on_the_relaxed_bare_face": "each element's outermost atom lies at a depth of 0.0 Å for O, 1.0 Å for Sr and 1.1 Å for Sb", "hse06_gap_eV": 4.86, "r2scan_rvv10_gap_without_spin_orbit_coupling_eV": 3.7, "spin_orbit_coupling_included": true, "bare_ionisation_energy_eV": 8.85, "bare_electron_affinity_eV": 3.99}, "film": {"formula": "SrAl4O7", "space_group": "C2/c", "lattice_lengths_A": [13.008, 9.011, 5.534], "face": "(100)", "cells_in_the_ending": 1, "outer_planes_before_relaxing": "SrO, Al₂O₄ at 1.5 Å, Al₂O₂ at 2.2 Å (the cut goes through a plane of Sr₂O₂, and leaves it partly filled, with SrO)", "on_the_relaxed_bare_face": "each element's outermost atom lies at a depth of 0.0 Å for O, 0.2 Å for Sr and 1.1 Å for Al", "note": "The lattice lengths are the unstrained crystal's, and the bare levels the strained film's.", "hse06_gap_eV": 5.59, "r2scan_rvv10_gap_without_spin_orbit_coupling_eV": 4.42, "spin_orbit_coupling_included": true, "bare_ionisation_energy_eV": 6.22, "bare_electron_affinity_eV": 0.63}, "fit": "1 cell of SrAl₄O₇(100) on 1 of SrSb₂O₆(11-20), with [001] along [0001], in 49.0 Å² and 135 atoms; the film is strained by +1.6% and −3.4% in the plane and +0.7% along its normal", "values": {"valence_offset_eV": 1.11, "conduction_offset_eV": 1.84, "work_of_separation_J_per_m2": 1.58, "shortest_distance_across_A": 1.83, "interface_dipole_eV": -1.52, "alignment": "staggered (type II), with the lower conduction edge in SrSb₂O₆ and the higher valence edge in SrAl₄O₇"}, "standard_errors": {}, "definitions": {"valence_offset_eV": "The film's valence edge less the substrate's.", "conduction_offset_eV": "The film's conduction edge less the substrate's.", "work_of_separation_J_per_m2": "The energy to part the interface into two relaxed slabs, with the film still strained.", "shortest_distance_across_A": "The shortest distance between an atom of the substrate and one of the film.", "interface_dipole_eV": "How far joining raises the film's levels against the substrate's, from where a common vacuum level puts them."}, "search": ["the learned potential PET-MAD, with D3's dispersion, relaxed 32 placings, and has a work of separation of 1.60 J/m² for this one", "SrSb₂O₆ ends, before relaxing and in one cell of its face, in O₂, O at 0.3 Å, SrSb₂ at 1.0 Å, O at 1.6 Å", "SrAl₄O₇ ends, before relaxing and in one cell of its face, in SrO, Al₂O₄ at 1.5 Å, Al₂O₂ at 2.2 Å (the cut goes through a plane of Sr₂O₂, and leaves it partly filled, with SrO)"], "other_endings": [], "bonding": "shortest distance across 1.83 Å (Al–O, the film's atom first); contacts within 1.17 times their covalent radii and 0.7 Å of both atoms' shortest: Al–O 2.0 per nm² at 1.83 Å, O–Sb 2.0 per nm² at 2.04 Å, Sr–O 4.1 per nm² at 2.41–2.55 Å, O–Sr 2.0 per nm² at 2.58 Å", "structure": {"cell_A": [[5.347, 0.0, 0.0], [0.0, 9.156, 0.0], [0.0, 0.0, 50.4]], "symbols": "O O O Sr Sb Sb O O O O O O Sr Sb Sb O O O O O O Sr Sb Sb O O O O O O Sr Sb Sb O O O O O O Sr Sb Sb O O O O O O Sr Sb Sb O O O O O O Sr Sb Sb O O O Sr O O O Al Al O O Al Al O O O O Al Al O O Al Al O O Sr Sr O O O O Al Al O O Al Al O O O O Al Al O O Al Al O O Sr Sr O O O O Al Al O O Al Al O O O O Al Al O O Al Al O O Sr O", "substrate_atoms": 63, "positions_from_the_learned_potential_A": [[1.59, 1.7, 6.91], [1.59, 7.45, 6.9], [1.15, 4.58, 7.49], [0.12, 9.15, 7.92], [2.3, 6.11, 7.97], [2.3, 3.04, 7.97], [3.58, 4.58, 8.23], [3.7, 7.31, 8.9], [3.7, 1.84, 8.9], [1.46, 6.31, 9.73], [1.46, 2.85, 9.73], [1.57, 9.15, 9.94], [5.22, 4.58, 10.49], [2.68, 1.53, 10.59], [2.68, 7.62, 10.59], [3.81, 9.15, 11.2], [3.79, 2.85, 11.59], [3.79, 6.3, 11.59], [1.57, 1.73, 12.25], [1.57, 7.43, 12.25], [1.57, 4.58, 12.59], [0.0, 9.16, 13.24], [2.67, 6.1, 13.24], [2.67, 3.05, 13.24], [3.78, 4.58, 13.89], [3.78, 7.43, 14.24], [3.78, 1.73, 14.24], [1.57, 6.3, 14.89], [1.57, 2.85, 14.89], [1.57, 9.16, 15.24], [0.0, 4.58, 15.89], [2.67, 1.53, 15.89], [2.67, 7.63, 15.89], [3.78, 9.16, 16.54], [3.78, 2.85, 16.88], [3.78, 6.3, 16.88], [1.57, 1.73, 17.53], [1.57, 7.43, 17.53], [1.57, 4.58, 17.88], [0.0, 9.16, 18.53], [2.67, 6.1, 18.53], [2.67, 3.05, 18.53], [3.78, 4.58, 19.18], [3.76, 7.46, 19.5], [3.72, 1.69, 19.53], [1.59, 6.28, 20.22], [1.5, 2.84, 20.14], [1.49, 9.14, 20.62], [0.07, 4.51, 21.27], [2.6, 1.56, 21.19], [2.7, 7.64, 21.17], [3.76, 0.04, 21.79], [3.69, 2.94, 22.08], [3.91, 6.34, 22.13], [1.45, 1.91, 22.81], [1.74, 7.41, 22.9], [1.64, 4.6, 23.6], [0.02, 0.03, 23.7], [2.95, 6.15, 23.85], [2.84, 2.93, 23.9], [4.01, 4.5, 24.3], [4.34, 7.07, 24.94], [3.66, 1.4, 24.52], [4.22, 5.03, 43.24], [3.18, 2.77, 43.5], [0.31, 6.64, 42.37], [3.11, 7.14, 42.56], [1.93, 3.01, 42.21], [4.2, 1.79, 42.4], [2.25, 4.67, 41.85], [4.95, 0.29, 42.49], [1.85, 6.35, 41.7], [4.53, 7.9, 41.91], [0.14, 2.98, 41.75], [2.78, 1.75, 41.31], [1.71, 6.82, 40.0], [4.37, 7.75, 40.07], [0.13, 3.42, 39.87], [2.82, 1.76, 39.58], [4.96, 5.01, 39.37], [2.4, 0.26, 38.87], [0.13, 6.65, 39.18], [2.86, 7.79, 39.1], [1.65, 2.97, 39.14], [4.37, 2.32, 39.1], [0.46, 0.87, 37.61], [3.14, 4.29, 37.61], [0.46, 7.37, 37.61], [3.14, 6.95, 37.61], [1.94, 2.22, 36.11], [4.62, 2.94, 36.11], [3.51, 7.73, 36.09], [0.84, 6.58, 36.09], [4.02, 0.22, 36.01], [1.35, 4.94, 36.01], [3.49, 1.77, 35.46], [0.82, 3.39, 35.46], [1.94, 7.68, 35.22], [4.61, 6.64, 35.22], [3.4, 2.06, 33.7], [0.72, 3.1, 33.7], [1.85, 7.96, 33.46], [4.52, 6.35, 33.46], [1.32, 0.36, 32.91], [3.99, 4.8, 32.91], [1.83, 2.01, 32.83], [4.5, 3.15, 32.82], [3.39, 7.52, 32.81], [0.72, 6.8, 32.81], [2.2, 5.45, 31.31], [4.88, 8.87, 31.31], [2.2, 2.79, 31.31], [4.88, 2.37, 31.31], [3.75, 6.82, 29.9], [1.06, 7.41, 29.9], [5.16, 3.08, 29.71], [2.44, 1.96, 29.82], [0.39, 4.72, 29.54], [2.98, 0.35, 29.98], [5.24, 6.34, 29.15], [2.59, 7.97, 29.34], [3.54, 3.01, 28.94], [0.96, 1.99, 28.79], [5.29, 6.97, 27.44], [2.66, 8.02, 27.58], [3.38, 3.52, 27.24], [0.8, 1.88, 26.94], [3.41, 5.23, 27.15], [0.7, 0.34, 26.17], [3.62, 6.86, 26.61], [1.18, 7.94, 26.63], [4.83, 2.9, 26.64], [2.06, 2.94, 26.23], [0.47, 4.88, 25.87], [1.95, 6.8, 25.5]], "relaxed_positions_A": [[1.59, 1.7, 6.91], [1.59, 7.45, 6.9], [1.15, 4.58, 7.49], [0.12, 9.15, 7.92], [2.3, 6.11, 7.97], [2.3, 3.04, 7.97], [3.58, 4.58, 8.23], [3.7, 7.31, 8.9], [3.7, 1.84, 8.9], [1.46, 6.31, 9.73], [1.46, 2.85, 9.73], [1.57, 9.15, 9.94], [5.22, 4.58, 10.49], [2.68, 1.53, 10.59], [2.68, 7.62, 10.59], [3.81, 9.15, 11.2], [3.79, 2.85, 11.59], [3.79, 6.3, 11.59], [1.57, 1.73, 12.25], [1.57, 7.43, 12.25], [1.57, 4.58, 12.59], [0.0, 9.16, 13.24], [2.67, 6.1, 13.24], [2.67, 3.05, 13.24], [3.78, 4.58, 13.89], [3.78, 7.43, 14.24], [3.78, 1.73, 14.24], [1.57, 6.3, 14.89], [1.57, 2.85, 14.89], [1.57, 9.16, 15.24], [0.0, 4.58, 15.89], [2.67, 1.53, 15.89], [2.67, 7.63, 15.89], [3.78, 9.16, 16.54], [3.78, 2.85, 16.88], [3.78, 6.3, 16.88], [1.57, 1.73, 17.53], [1.57, 7.43, 17.53], [1.57, 4.58, 17.88], [0.0, 9.16, 18.53], [2.67, 6.1, 18.53], [2.67, 3.05, 18.53], [3.78, 4.58, 19.18], [3.76, 7.46, 19.5], [3.72, 1.69, 19.52], [1.6, 6.29, 20.21], [1.51, 2.84, 20.13], [1.49, 9.14, 20.62], [0.07, 4.51, 21.27], [2.61, 1.56, 21.18], [2.7, 7.64, 21.16], [3.76, 0.04, 21.78], [3.69, 2.94, 22.07], [3.91, 6.34, 22.12], [1.46, 1.91, 22.81], [1.74, 7.39, 22.88], [1.65, 4.59, 23.59], [0.03, 0.02, 23.68], [2.96, 6.14, 23.83], [2.85, 2.93, 23.89], [4.03, 4.49, 24.27], [4.34, 7.06, 24.92], [3.67, 1.4, 24.5], [4.22, 5.04, 43.22], [3.19, 2.78, 43.48], [0.31, 6.66, 42.35], [3.12, 7.15, 42.54], [1.94, 3.03, 42.19], [4.21, 1.8, 42.38], [2.26, 4.68, 41.83], [4.95, 0.31, 42.47], [1.86, 6.37, 41.69], [4.54, 7.91, 41.89], [0.15, 2.99, 41.73], [2.79, 1.77, 41.29], [1.72, 6.83, 39.98], [4.38, 7.76, 40.05], [0.14, 3.44, 39.85], [2.83, 1.77, 39.56], [4.97, 5.02, 39.35], [2.41, 0.27, 38.85], [0.14, 6.67, 39.16], [2.87, 7.8, 39.08], [1.65, 2.99, 39.12], [4.38, 2.33, 39.08], [0.47, 0.88, 37.59], [3.14, 4.3, 37.59], [0.47, 7.38, 37.59], [3.15, 6.96, 37.59], [1.95, 2.23, 36.09], [4.63, 2.95, 36.09], [3.52, 7.75, 36.08], [0.84, 6.6, 36.07], [4.03, 0.23, 35.99], [1.36, 4.96, 35.99], [3.5, 1.79, 35.44], [0.83, 3.4, 35.45], [1.95, 7.69, 35.2], [4.62, 6.65, 35.2], [3.41, 2.07, 33.68], [0.73, 3.11, 33.68], [1.86, 7.98, 33.44], [4.53, 6.36, 33.44], [1.32, 0.38, 32.89], [4.0, 4.81, 32.89], [1.84, 2.02, 32.81], [4.51, 3.17, 32.81], [3.4, 7.53, 32.79], [0.73, 6.81, 32.79], [2.21, 5.46, 31.29], [4.89, 8.88, 31.29], [2.21, 2.8, 31.29], [4.89, 2.38, 31.29], [3.76, 6.83, 29.88], [1.06, 7.43, 29.88], [5.16, 3.1, 29.7], [2.45, 1.98, 29.8], [0.39, 4.73, 29.52], [3.0, 0.37, 29.94], [5.24, 6.35, 29.13], [2.59, 7.99, 29.31], [3.54, 3.02, 28.91], [0.96, 2.0, 28.77], [5.28, 6.95, 27.42], [2.66, 8.02, 27.56], [3.37, 3.52, 27.22], [0.79, 1.88, 26.92], [3.36, 5.23, 27.1], [0.68, 0.34, 26.16], [3.61, 6.86, 26.59], [1.17, 7.94, 26.61], [4.83, 2.91, 26.62], [2.06, 2.92, 26.18], [0.48, 4.88, 25.83], [1.95, 6.81, 25.47]], "largest_force_eV_per_A": 0.071}, "notes_on_the_results": {"warnings": ["SrAl₄O₇'s bare levels, and so the dipole, are those of its partly filled plane, and may be far from a real surface's. So may the line-up, where the crystals hardly bond.", "The joined cell has rearranged, moving an atom of Sr in SrAl₄O₇ by 1.3 Å, and another search could end elsewhere."]}, "run_times": ["structure search with the learned potential PET-MAD and D3 (135 atoms): 385 s on 16 vCPUs (AMD EPYC).", "r²SCAN+rVV10 potentials and edges of a bulk crystal in our DFT code, 2 runs (9 to 24 atoms): 5 to 6 s each on 16 vCPUs (AMD EPYC).", "HSE06 band edges of a bulk crystal in our DFT code, 2 runs (9 to 24 atoms): 9 to 15 s each on 16 vCPUs (AMD EPYC).", "r²SCAN+rVV10 relaxation of a slab in our DFT code, 3 runs (63 to 135 atoms): 42 to 331 s each on 16 vCPUs (AMD EPYC, Intel Xeon).", "r²SCAN+rVV10 single point of a slab in our DFT code, 3 runs (63 to 135 atoms): 21 to 108 s each on 16 vCPUs (Intel Xeon)."]}